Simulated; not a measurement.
{"formula": "La3Ag9Ga2", "space_group": "Immm", "property": "Bader charges", "method": {"name": "r²SCAN, with Bader's analysis of the density", "program": "our DFT code", "known_error": "In our tests on over 100 crystals, our DFT code's and VASP's mean charges of an element differed by 0.01 e in the median, and by about 0.3 e at most, in perchlorates, where our DFT code's match a calculation with all the electrons."}, "notes": ["Sites are numbered by element in the order of the structure's list, and are given only where an element's atoms differ by 0.05 e or more.", "A Bader charge is not an oxidation state: in a salt it's usually smaller, and in an alloy it also counts how the atoms share the space.", "Our own script averages the atoms' charges, and gives any maximum of the density on a bond between two like atoms of a non-metal or metalloid to those atoms.", "Electrons between the atoms, as in an electride, count as an atom's unless the density has a maximum there."], "structure": {"cell": {"a": 4.692, "b": 9.941, "c": 13.073}, "sites": [["La", "2a", 0, 0, 0], ["La", "4i", 0, 0, 0.3093], ["Ag", "2d", 0.5, 0, 0.5], ["Ag", "8l", 0, 0.2777, 0.1242], ["Ag", "8l", 0, 0.3612, 0.332], ["Ga", "4h", 0, 0.2099, 0.5]], "relaxed_in": "r²SCAN", "starting_structure": "a guess, made by putting other elements into a known structure and scaling its cell"}, "values": {"mean_charges_e": {"La": 1.54, "Ag": -0.49, "Ga": -0.09}, "charges_of_unlike_sites_e": {"Ag1": -0.36, "Ag2": -0.44, "Ag3": -0.58}, "mean_basin_volumes_Å3": {"La": 23.3, "Ag": 21.9, "Ga": 18.8}}, "ground_state": {"method": "r²SCAN", "program": "our DFT code", "energy_above_hull_meV_per_atom": 91, "magnetic_order": "none"}, "run_times": {"this_property": ["Our DFT code, r²SCAN single point with Bader charges (14 atoms, 288 k-points): 16 s on 16 vCPUs (Intel Xeon)."]}}